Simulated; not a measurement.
{"material": "amorphous Si₆₀Sr₄₀ oxynitride with 28% N", "family": "silicate, aluminate and oxynitride glasses", "design": {"Al": 0, "Mg": 0, "Sr": 40, "La": 0, "Y": 0, "Sc": 0, "Ta": 0, "Ti": 0, "nitrogen": 28}, "nominal_atomic_percent": {"Si": 24.96, "Sr": 16.64, "O": 42.04, "N": 16.35}, "method": "One small cell of this glass, which a learned potential quenched from the melt. r²SCAN in the DFT code relaxed the atoms without spin, in a cell whose volume the potential had set, and HSE06 was run on the result. A gap lies between a cell's highest filled and lowest empty levels at Γ, so tail and defect states count. The formation energy is from the elements' crystals and O₂ and N₂ molecules, with no correction. The quench is many orders of magnitude faster than any real melt's, and the glass has no hydrogen or pores, so a deposited film may be denser or lighter. This composition may crystallise, unmix or lose nitrogen when it is really melted.", "check_against_measurements": "None of these values has been checked against measurements.", "atoms_in_the_cell": {"N": 14, "O": 34, "Si": 21, "Sr": 13}, "shows_crystalline_order": false, "formation_energy_ev_per_atom": -2.501, "r2scan_gap_ev": 3.339, "hse06_gap_ev": 4.185, "relaxation": {"converged": true, "steps": 7, "energy_change_ev": -0.112, "largest_force_left_ev_per_angstrom": 0.046}, "structure_from_the_learned_potential": {"cubic_cell_side_angstrom": 10.593, "positions_angstrom": {"N": [[9.487, 5.922, 1.609], [1.022, 7.61, 0.035], [6.405, 0.537, 1.538], [6.929, 6.443, 0.462], [0.408, 2.954, 9.307], [5.178, 7.334, 7.698], [8.422, 4.285, 10.113], [1.893, 3.944, 7.016], [3.18, 5.299, 4.471], [4.235, 6.35, 10.212], [0.96, 1.353, 6.141], [5.17, 8.658, 1.15], [4.31, 10.372, 3.345], [9.712, 2.948, 1.489]], "O": [[8.03, 4.419, 3.297], [5.656, 2.487, 8.267], [0.623, 6.808, 5.696], [4.647, 4.836, 6.668], [2.557, 9.326, 1.464], [7.128, 5.656, 6.749], [8.922, 1.496, 9.991], [2.52, 5.029, 1.49], [7.486, 8.563, 5.586], [3.468, 7.858, 3.363], [10.216, 1.476, 3.78], [0.279, 8.131, 7.973], [0.422, 5.602, 8.624], [9.028, 2.651, 5.982], [1.216, 10.349, 10.117], [5.655, 2.234, 3.497], [3.253, 8.709, 9.424], [2.693, 4.312, 9.502], [9.21, 0.042, 5.663], [1.672, 1.928, 2.304], [4.788, 0.421, 9.844], [2.568, 6.873, 7.698], [0.159, 4.08, 3.411], [4.577, 3.737, 0.55], [9.142, 6.987, 9.643], [5.445, 0.213, 7.143], [8.876, 9.164, 3.369], [6.91, 0.185, 4.299], [7.126, 9.598, 10.018], [5.394, 6.763, 4.93], [3.396, 2.767, 5.532], [2.187, 8.965, 6.07], [5.072, 6.207, 2.386], [3.167, 1.507, 7.937]], "Si": [[1.983, 8.968, 10.486], [9.545, 2.987, 10.258], [1.3, 4.213, 8.652], [3.805, 7.317, 8.727], [0.253, 2.547, 2.695], [8.16, 9.732, 4.709], [5.774, 0.644, 3.102], [4.831, 1.121, 8.3], [9.383, 4.451, 2.402], [10.009, 1.51, 5.442], [1.432, 7.71, 6.754], [3.469, 4.909, 0.218], [2.27, 2.243, 6.688], [5.869, 10.121, 0.276], [3.967, 9.108, 2.294], [5.402, 6.949, 0.82], [3.209, 4.448, 5.93], [4.2, 6.425, 3.802], [5.621, 6.192, 6.516], [0.172, 7.097, 9.308], [8.501, 5.869, 0.187]], "Sr": [[6.799, 3.094, 1.446], [10.428, 0.47, 8.336], [8.828, 10.373, 1.093], [1.148, 6.612, 2.522], [6.517, 2.325, 5.867], [1.678, 10.358, 4.142], [7.534, 8.247, 8.086], [4.722, 9.158, 5.721], [2.54, 1.76, 10.5], [7.564, 6.92, 3.237], [6.118, 4.637, 9.033], [9.712, 5.006, 6.259], [3.552, 3.287, 2.991]]}}, "structure_relaxed_by_dft": {"cubic_cell_side_angstrom": 10.593, "positions_angstrom": {"N": [[9.464, 5.926, 1.63], [1.028, 7.614, 0.029], [6.423, 0.505, 1.543], [6.931, 6.439, 0.464], [0.421, 2.958, 9.303], [5.162, 7.361, 7.714], [8.434, 4.301, 10.085], [1.901, 3.945, 7.022], [3.185, 5.295, 4.457], [4.227, 6.353, 10.224], [0.993, 1.353, 6.107], [5.152, 8.662, 1.129], [4.314, 10.349, 3.352], [9.709, 2.981, 1.47]], "O": [[8.03, 4.414, 3.325], [5.636, 2.518, 8.267], [0.609, 6.727, 5.763], [4.631, 4.868, 6.68], [2.533, 9.312, 1.481], [7.117, 5.706, 6.767], [8.922, 1.507, 9.985], [2.511, 4.979, 1.472], [7.518, 8.576, 5.587], [3.455, 7.843, 3.348], [10.221, 1.467, 3.763], [0.273, 8.144, 7.982], [0.418, 5.602, 8.652], [9.054, 2.628, 5.994], [1.22, 10.365, 10.125], [5.643, 2.213, 3.488], [3.253, 8.735, 9.438], [2.71, 4.308, 9.495], [9.252, 0.027, 5.635], [1.674, 1.942, 2.303], [4.809, 0.438, 9.843], [2.556, 6.877, 7.742], [0.14, 4.079, 3.418], [4.602, 3.746, 0.56], [9.134, 7.005, 9.649], [5.47, 0.226, 7.145], [8.843, 9.186, 3.328], [6.91, 0.188, 4.313], [7.116, 9.582, 9.996], [5.376, 6.785, 4.948], [3.41, 2.784, 5.538], [2.157, 8.916, 6.044], [5.092, 6.208, 2.396], [3.17, 1.485, 7.914]], "Si": [[1.976, 8.979, 10.489], [9.546, 2.995, 10.242], [1.312, 4.229, 8.656], [3.793, 7.331, 8.754], [0.248, 2.559, 2.681], [8.167, 9.737, 4.691], [5.783, 0.628, 3.109], [4.845, 1.135, 8.3], [9.371, 4.455, 2.429], [10.029, 1.504, 5.42], [1.413, 7.677, 6.768], [3.483, 4.897, 0.215], [2.283, 2.252, 6.69], [5.875, 10.115, 0.267], [3.959, 9.09, 2.293], [5.413, 6.955, 0.814], [3.212, 4.457, 5.929], [4.206, 6.431, 3.798], [5.601, 6.214, 6.537], [0.16, 7.108, 9.307], [8.507, 5.873, 0.189]], "Sr": [[6.822, 3.034, 1.427], [10.439, 0.515, 8.336], [8.837, 10.32, 1.048], [1.149, 6.585, 2.432], [6.534, 2.303, 5.872], [1.667, 10.347, 4.136], [7.523, 8.231, 8.076], [4.695, 9.172, 5.745], [2.518, 1.79, 10.497], [7.568, 6.906, 3.237], [6.12, 4.653, 9.05], [9.677, 4.98, 6.33], [3.551, 3.306, 2.976]]}}, "run_times": ["a learned potential's quench at 7 K/ps in LAMMPS, 4 melts to a run, 4 runs (401 to 404 atoms): 3,618 to 4,877 s each on 4 vCPUs (AMD EPYC).", "a learned potential's quench of 6 small cells in LAMMPS (84 atoms): 169 s on 4 vCPUs (Intel Xeon).", "r²SCAN relaxation, 6 runs (77 to 84 atoms): 27 to 101 s each on 16 vCPUs (AMD EPYC, Intel Xeon).", "r²SCAN single point, 6 runs (77 to 84 atoms): 6 to 11 s each on 16 vCPUs (AMD EPYC).", "HSE06 single point, 6 runs (77 to 84 atoms): 13 to 27 s each on 16 vCPUs (AMD EPYC)."]}